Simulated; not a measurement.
{"series": "Wet etching of Si(OSiH₃)(OH)₂–OSiH₃ by H₃PO₄", "what_changes": "the number of explicit waters", "about": "These values are gathered from the members' own records, and the series may have further members that aren't given here. A pair of members is compared in the methods that have both. The methods disagree on it if two put it in opposite orders, each by more than any stated margin, and it's otherwise too close to tell if one is within that margin. Signs are counted likewise. A percentage is null where the mean size is within the margin. Agreement between methods doesn't show that they're right.", "quantities": [{"quantity": "the free-energy barrier at 25 °C, in kJ/mol, as the largest rise from the separate reactants, their complex or an intermediate", "methods_and_checks": ["Each cluster is a free molecule, whose name gives the bond that breaks after a dash, or as atoms 1 and 2 of its SMILES, and one step's rate isn't a film's etch rate. The functionals' values are def2-TZVPD single points by PySCF 2.15.1, in SMD water unless another continuum is named, on B3LYP-D4's structures, which a learned potential proposed, and with B3LYP-D4's vibrations. Any CCSD(T) is Psi4 1.11's DLPNO, with MP2's correction to the basis limit and ωB97M-V's solvation. The separate reactants are the cluster alone, and the etchant with its waters, each at 1 mol/L but for water, which is pure. Every method's barrier is along the path whose top is the lowest found by ωB97M-V, though it may start from a minimum beside that path, and every method's highest free energy is on that same path, which needn't be the lowest by the other methods. These calculations missed their check against measurements. ωB97M-V's barriers are 13 kJ/mol (17%) off on average for molecules in water, and order 49 of 53 clearly different pairs rightly, but its differences are about as far off as the measured ones are large. Against films' etch rates it's 27 kJ/mol (30%) off for Si, Ge and their compounds, and 44 (54%) too low for metals' oxides. It orders only 24 of 35 clear pairs of films rightly, and wrongly makes nitride faster than silica in dilute HF, and Ge slower than Si in H₂O₂."], "members": [{"member": "no further water molecules", "note": "Associative.", "ωB97M-V": 78.5, "PBE0-D3(BJ)": 75.0, "r²SCAN-D4": 72.6, "LC-ωPBE-D3(BJ)": 74.2, "ωB97M-V in C-PCM": 76.5}, {"member": "1 further water molecule", "note": "Associative. Its record lists a doubt.", "ωB97M-V": 82.0, "PBE0-D3(BJ)": 76.0, "r²SCAN-D4": 70.8, "LC-ωPBE-D3(BJ)": 77.1, "ωB97M-V in C-PCM": 82.6}, {"member": "2 further water molecules", "note": "Associative.", "ωB97M-V": 71.8, "PBE0-D3(BJ)": 67.9, "r²SCAN-D4": 63.8, "LC-ωPBE-D3(BJ)": 68.2, "ωB97M-V in C-PCM": 75.6}, {"member": "3 further water molecules", "note": "Associative.", "ωB97M-V": 69.4, "PBE0-D3(BJ)": 63.9, "r²SCAN-D4": 61.3, "LC-ωPBE-D3(BJ)": 64.3, "ωB97M-V in C-PCM": 69.9}, {"member": "4 further water molecules", "note": "Associative.", "ωB97M-V": 67.8, "PBE0-D3(BJ)": 67.8, "r²SCAN-D4": 66.9, "LC-ωPBE-D3(BJ)": 66.4, "ωB97M-V in C-PCM": 72.9}, {"member": "6 further water molecules", "note": "Associative.", "ωB97M-V": 71.6, "PBE0-D3(BJ)": 71.0, "r²SCAN-D4": 66.3, "LC-ωPBE-D3(BJ)": 72.4, "ωB97M-V in C-PCM": 80.5}], "agreement": {"margin": 4.0, "all methods": {"on_each_member's_sign": {"agree": 6, "disagree": 0}, "on_each_pair's_order": {"agree": 3, "disagree": 0, "too_close_to_tell": 12}}, "PBE0-D3(BJ) against ωB97M-V": {"on_each_member's_sign": {"agree": 6, "disagree": 0}, "on_each_pair's_order": {"agree": 7, "disagree": 0, "too_close_to_tell": 8}, "mean_difference": -3.25, "mean_absolute_difference_as_percent_of_the_mean_size": 4.4, "mean_absolute_difference_in_changes_between_members_as_percent_of_their_mean_size": 45.8}, "r²SCAN-D4 against ωB97M-V": {"on_each_member's_sign": {"agree": 6, "disagree": 0}, "on_each_pair's_order": {"agree": 7, "disagree": 0, "too_close_to_tell": 8}, "mean_difference": -6.57, "mean_absolute_difference_as_percent_of_the_mean_size": 8.9, "mean_absolute_difference_in_changes_between_members_as_percent_of_their_mean_size": 62.9}, "LC-ωPBE-D3(BJ) against ωB97M-V": {"on_each_member's_sign": {"agree": 6, "disagree": 0}, "on_each_pair's_order": {"agree": 7, "disagree": 0, "too_close_to_tell": 8}, "mean_difference": -3.08, "mean_absolute_difference_as_percent_of_the_mean_size": 4.6, "mean_absolute_difference_in_changes_between_members_as_percent_of_their_mean_size": 41.3}, "ωB97M-V in C-PCM against ωB97M-V": {"on_each_member's_sign": {"agree": 6, "disagree": 0}, "on_each_pair's_order": {"agree": 4, "disagree": 0, "too_close_to_tell": 11}, "mean_difference": 2.82, "mean_absolute_difference_as_percent_of_the_mean_size": 4.7, "mean_absolute_difference_in_changes_between_members_as_percent_of_their_mean_size": 72.6}}}, {"quantity": "the path's highest free energy above the separate reactants at 25 °C, in kJ/mol", "methods_and_checks": ["Each cluster is a free molecule, whose name gives the bond that breaks after a dash, or as atoms 1 and 2 of its SMILES, and one step's rate isn't a film's etch rate. The functionals' values are def2-TZVPD single points by PySCF 2.15.1, in SMD water unless another continuum is named, on B3LYP-D4's structures, which a learned potential proposed, and with B3LYP-D4's vibrations. Any CCSD(T) is Psi4 1.11's DLPNO, with MP2's correction to the basis limit and ωB97M-V's solvation. The separate reactants are the cluster alone, and the etchant with its waters, each at 1 mol/L but for water, which is pure. Every method's barrier is along the path whose top is the lowest found by ωB97M-V, though it may start from a minimum beside that path, and every method's highest free energy is on that same path, which needn't be the lowest by the other methods. These calculations missed their check against measurements. ωB97M-V's barriers are 13 kJ/mol (17%) off on average for molecules in water, and order 49 of 53 clearly different pairs rightly, but its differences are about as far off as the measured ones are large. Against films' etch rates it's 27 kJ/mol (30%) off for Si, Ge and their compounds, and 44 (54%) too low for metals' oxides. It orders only 24 of 35 clear pairs of films rightly, and wrongly makes nitride faster than silica in dilute HF, and Ge slower than Si in H₂O₂."], "members": [{"member": "no further water molecules", "ωB97M-V": 78.5, "PBE0-D3(BJ)": 75.0, "r²SCAN-D4": 72.6, "LC-ωPBE-D3(BJ)": 74.2, "ωB97M-V in C-PCM": 76.5}, {"member": "1 further water molecule", "ωB97M-V": 82.0, "PBE0-D3(BJ)": 76.0, "r²SCAN-D4": 70.8, "LC-ωPBE-D3(BJ)": 77.1, "ωB97M-V in C-PCM": 82.6}, {"member": "2 further water molecules", "ωB97M-V": 71.8, "PBE0-D3(BJ)": 67.9, "r²SCAN-D4": 63.8, "LC-ωPBE-D3(BJ)": 68.2, "ωB97M-V in C-PCM": 75.6}, {"member": "3 further water molecules", "ωB97M-V": 69.4, "PBE0-D3(BJ)": 63.9, "r²SCAN-D4": 61.3, "LC-ωPBE-D3(BJ)": 64.3, "ωB97M-V in C-PCM": 69.9}, {"member": "4 further water molecules", "ωB97M-V": 67.8, "PBE0-D3(BJ)": 67.8, "r²SCAN-D4": 66.9, "LC-ωPBE-D3(BJ)": 66.4, "ωB97M-V in C-PCM": 72.9}, {"member": "6 further water molecules", "ωB97M-V": 71.6, "PBE0-D3(BJ)": 71.0, "r²SCAN-D4": 66.3, "LC-ωPBE-D3(BJ)": 72.4, "ωB97M-V in C-PCM": 80.5}], "agreement": {"margin": 4.0, "all methods": {"on_each_member's_sign": {"agree": 6, "disagree": 0}, "on_each_pair's_order": {"agree": 3, "disagree": 0, "too_close_to_tell": 12}}, "PBE0-D3(BJ) against ωB97M-V": {"on_each_member's_sign": {"agree": 6, "disagree": 0}, "on_each_pair's_order": {"agree": 7, "disagree": 0, "too_close_to_tell": 8}, "mean_difference": -3.25, "mean_absolute_difference_as_percent_of_the_mean_size": 4.4, "mean_absolute_difference_in_changes_between_members_as_percent_of_their_mean_size": 45.8}, "r²SCAN-D4 against ωB97M-V": {"on_each_member's_sign": {"agree": 6, "disagree": 0}, "on_each_pair's_order": {"agree": 7, "disagree": 0, "too_close_to_tell": 8}, "mean_difference": -6.57, "mean_absolute_difference_as_percent_of_the_mean_size": 8.9, "mean_absolute_difference_in_changes_between_members_as_percent_of_their_mean_size": 62.9}, "LC-ωPBE-D3(BJ) against ωB97M-V": {"on_each_member's_sign": {"agree": 6, "disagree": 0}, "on_each_pair's_order": {"agree": 7, "disagree": 0, "too_close_to_tell": 8}, "mean_difference": -3.08, "mean_absolute_difference_as_percent_of_the_mean_size": 4.6, "mean_absolute_difference_in_changes_between_members_as_percent_of_their_mean_size": 41.3}, "ωB97M-V in C-PCM against ωB97M-V": {"on_each_member's_sign": {"agree": 6, "disagree": 0}, "on_each_pair's_order": {"agree": 4, "disagree": 0, "too_close_to_tell": 11}, "mean_difference": 2.82, "mean_absolute_difference_as_percent_of_the_mean_size": 4.7, "mean_absolute_difference_in_changes_between_members_as_percent_of_their_mean_size": 72.6}}}]}